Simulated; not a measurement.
{"reaction": "MoOCl4 + Ga(CH3)3 → MoO(CH3)Cl3 + Ga(CH3)2Cl", "what": "Exchange of ligands in the gas: Cl on Mo changes places with CH3 on the Ga of Ga(CH3)3.", "about": "One reaction of two uncharged molecules in the gas. The first is a precursor for atomic layer or chemical vapour deposition, a fragment of one or the product of its earlier exchanges, and the other a co-reactant, etchant, by-product or radical that it may meet. Such reactions run where doses overlap, and are only analogues of those on a surface. The reaction was listed by rule, so the same pair may react faster in another way, and its molecules may never have been made. Each is taken as a monomer, though some, such as BH3 and many of Al's, dimerise. Formulas show which atoms are joined, and no multiple bonds.", "method": {"program": "PySCF 2.15.1, in Gaussian basis sets with density fitting. Elements beyond Kr have scalar-relativistic core potentials, and lighter ones no relativity.", "search": "The learned potential OrbMol-v2 searched each molecule's shapes, conformers and spins. It sought the path from random guesses with the bonds half made, and by drawing the free molecules together, and followed each saddle down on both sides. Isomers of one complex are taken to interconvert freely.", "structures": "The lowest few forms of each molecule and the lowest path's saddles were relaxed in ωB97X-D3(BJ), in def2-TZVP with def2-SVP on C and H. So were that path's intermediates, and the reactants' complex and the deepest one where the potential binds them by over 34 kJ/mol, in one whole spin. That functional also gave the harmonic vibrations (by finite differences), the dipoles, the Mayer bond orders and the Hirshfeld charges, whose free atoms are spherical, spin-restricted Hartree–Fock ones.", "energies": "Single points on those structures in def2-TZVPD, with no counterpoise correction. ωB97M-V is the main method, and each molecule has the spin that is lowest in it. Open shells are unrestricted, and so is a singlet saddle, pair's complex or molecule with a partly filled d shell, where ωB97X-D3(BJ) finds that lower. Those states were tested for stability only in that functional, from which the others start. The d⁰ molecules of Cr, Ru and Os were tested too, unless a doubt says otherwise, but are taken as open shells only where all four functionals prefer that by 8 kJ/mol or more, since exact exchange favours it. Other singlet molecules are restricted and untested. r²SCAN has no exact exchange, and usually puts barriers too low. Spin–orbit coupling is left out, but for the levels of free O, OH and halogen atoms, which are from separate first-order PBE0 runs in our DFT code.", "CCSD(T)": "On restricted Hartree–Fock orbitals with a frozen core, in def2-TZVPP, plus MP2's change on going to def2-QZVPP. It isn't extrapolated to a complete basis. Transition metals' outer s and p shells, and the d shells of Ga to Br and In to I, are correlated in these valence bases with no counterpoise correction, which overbinds their saddles and complexes (by up to 26 kJ/mol, or 39%, in a few tests in MP2).", "thermal_terms": "Ideal gases at 1 bar, of rigid rotors with unscaled harmonic vibrations, each in one conformer. The entropy of modes under about 100 cm⁻¹ is damped by Grimme's formula. All the methods share these terms.", "rates": "Transition-state theory from the free reactants over each saddle, with Eckart's tunnelling. That is in series with their meeting, as hard spheres 5 Å across, and with the products' parting, by detailed balance with such a meeting (or for a single product, with its falling apart at kT/h). They're forward rates, in the limit of high pressure, with any complex in a steady state. An error of 10 kJ/mol changes one eightfold at 300 °C. The shared entropies' error can be tenfold too, and isn't in the spread."}, "known_errors": ["Against measurements on small molecules, ωB97M-V missed three of our five marks. Its reaction enthalpies are off by 7 kJ/mol on average (8%) in 27 cases with no transition metal, which passed, and by 20 (24%) in 14 with one, which missed. Its 16 rates of abstraction are off threefold on average, which passed. Its 12 other rates are off twentyfold, and their changes between like cases by 106%, which missed. The worst are its only two of transition metals: Ti(NMe2)4 with NH3 is ten million times too slow, for no known reason, and Fe(CO)4 with H2, which changes spin, 20,000 times too fast. Its 20 activation energies are off by 7 kJ/mol (42%), which missed. In that order CCSD(T), which lacks that Ti case, is off by 6%, 16%, elevenfold, eightfold and 21%. Four more cases have no calculated rate. Nearly all the rates are of silanes and germanes, and none is of Mo, W, Ru, Rh or Ir, nor of an exchange between centres, a silylation, an addition to an oxo or a transfer of O.", "In 47 random cases with a rate, most of them small, a separate search from other random starts gave one over ten times higher in 1 (2%), by 300,000 times, and over ten times lower in 2.", "DFT refines only the potential's lowest saddle for a stage, unless that fails. "], "molecules": {"MoOCl4": {"spin": "singlet", "reacting_bonds": ["Mo–Cl 2.27 Å, order 1.09"], "charges_e": ["Mo +0.82"], "dipole_D": 0.01, "symmetry_number": 4}, "Ga(CH3)3": {"spin": "singlet", "reacting_bonds": ["Ga–C 1.97 Å, order 1.03"], "charges_e": ["Ga +0.52"], "dipole_D": 0.0, "symmetry_number": 6}, "MoO(CH3)Cl3": {"spin": "singlet", "reacting_bonds": ["Mo–C 2.16 Å, order 1.03"], "charges_e": ["Mo +0.81"], "dipole_D": 1.46, "symmetry_number": 1}, "Ga(CH3)2Cl": {"spin": "singlet", "reacting_bonds": ["Ga–Cl 2.17 Å, order 1.04"], "charges_e": ["Ga +0.53"], "dipole_D": 2.94, "symmetry_number": 2}}, "reaction_enthalpy_at_298_K_kJ_mol": {"ωB97M-V": -71.2, "PW6B95-D3(BJ)": -62.5, "PBE0-D3(BJ)": -61.6, "r²SCAN-D4": -53.4, "CCSD(T)": -64.9, "range": "17.8 kJ/mol, 28% of their mean size", "signs": "agree"}, "of_which_zero_point_kJ_mol": 5.0, "reaction_entropy_at_298_K_J_mol_K": 10.1, "ωB97M-V_reaction_free_energy_at_1_bar_kJ_mol": {"100 °C": -75.3, "200 °C": -76.7, "300 °C": -78.2, "400 °C": -79.8}, "paths": [{"whole_spin": "singlet", "tries": 176, "path": "The lowest found. A lower one may exist.", "stages": [{"saddle_between": "the reactants' complex and the products' complex, by descents in DFT", "imaginary_mode_cm-1": "93i", "enthalpy_over_the_free_reactants_at_298_K_kJ_mol": {"ωB97M-V": -8.4, "PW6B95-D3(BJ)": -11.1, "PBE0-D3(BJ)": -6.8, "r²SCAN-D4": -4.5, "range": "6.6 kJ/mol, of values near zero", "signs": "agree"}, "of_which_zero_point_kJ_mol": 7.7, "entropy_at_298_K_J_mol_K": -194.8, "parting": ["Mo–Cl 2.69 Å, order 0.48", "Ga–C 2.38 Å, order 0.19"], "forming": ["Mo–C 2.29 Å, order 0.86", "Ga–Cl 2.25 Å, order 0.67"], "charge_on_the_first_reactants_atoms_e": -0.04, "structure_Å": "Mo 0.00 0.00 0.00; Cl -0.20 2.16 0.68; Cl 0.78 -0.75 1.95; Cl 0.74 -1.78 -1.21; Cl -1.06 0.86 -2.32; O -1.60 -0.40 0.04; Ga 0.96 1.65 -2.91; C 1.01 3.59 -2.68; H 0.44 4.07 -3.49; H 2.04 3.98 -2.72; H 0.56 3.87 -1.72; C 1.93 0.88 -0.87; H 2.14 1.96 -0.88; H 2.36 0.55 0.09; H 2.52 0.34 -1.62; C 1.80 0.44 -4.20; H 2.89 0.63 -4.28; H 1.64 -0.60 -3.91; H 1.36 0.60 -5.19"}], "lowest_complexes_found": [{"what": "the products' complex", "enthalpy_over_the_free_reactants_at_298_K_kJ_mol": {"ωB97M-V": -138.3, "PW6B95-D3(BJ)": -129.1, "PBE0-D3(BJ)": -123.4, "r²SCAN-D4": -112.0, "range": "26.3 kJ/mol, 21% of their mean size", "signs": "agree"}, "entropy_at_298_K_J_mol_K": -175.3, "parting": ["Mo–Cl 2.67 Å, order 0.52", "Ga–C 3.77 Å, order 0.00"], "forming": ["Mo–C 2.12 Å, order 1.10", "Ga–Cl 2.32 Å, order 0.57"], "other_bonds_between_the_two": ["Cl–Ga 2.40 Å, order 0.45"], "charge_on_the_first_reactants_atoms_e": -0.07}]}], "rates": {"°C": [100, 200, 300, 400], "log10_rate_constant_cm3_per_molecule_and_s": {"ωB97M-V": [-15.4, -15.4, -15.4, -15.3], "PW6B95-D3(BJ)": [-15.0, -15.1, -15.1, -15.1], "PBE0-D3(BJ)": [-15.6, -15.6, -15.5, -15.4], "r²SCAN-D4": [-15.9, -15.8, -15.7, -15.6], "range": [0.9, 0.7, 0.6, 0.5]}, "ωB97M-V_log10_chance_per_collision": [-5.8, -5.8, -5.9, -5.8], "ωB97M-V_limited_at_300_°C_by": "a saddle", "ωB97M-V_tunnelling_factor_at_the_highest_saddle": [1.0, 1.0, 1.0, 1.0]}, "doubts": ["Some of these results are doubtful; see the notes after them."], "notes_on_the_results": {"doubts": ["Its highest saddle lies below the free reactants in electronic energy, where transition-state theory overstates the rate. No barrier was sought on the way into the complex before it."]}, "run_times": ["search over shapes, conformers and spins, with the learned potential OrbMol-v2, 4 runs (6 to 13 atoms): 19 to 38 s each on 4 vCPUs (AMD EPYC, Intel Xeon).", "ωB97X-D3(BJ) relaxations and vibrations, and single points in four functionals, in PySCF, 2 runs (6 to 9 atoms): 326 to 502 s each on 8 vCPUs (AMD EPYC).", "ωB97X-D3(BJ) relaxations and vibrations, and single points in four functionals, in PySCF, 2 runs (10 to 13 atoms): 248 to 341 s each on 4 vCPUs (Intel Xeon).", "search for a reaction's path, with the learned potential OrbMol-v2, 2 runs (19 atoms): 803 to 1,013 s each on 16 vCPUs (AMD EPYC).", "ωB97X-D3(BJ) saddle search and vibrations, and single points in four functionals, in PySCF (19 atoms): 5,553 s on 16 vCPUs (AMD EPYC).", "ωB97X-D3(BJ) relaxation of a complex, its vibrations, and single points in four functionals, in PySCF (19 atoms): 3,856 s on 16 vCPUs (Intel Xeon).", "CCSD(T) in a triple-zeta basis, and MP2 in that and a quadruple-zeta one, in PySCF, 3 runs (6 to 13 atoms): 296 to 567 s each on 8 vCPUs (AMD EPYC, Intel Xeon).", "CCSD(T) in a triple-zeta basis, and MP2 in that and a quadruple-zeta one, in PySCF (9 atoms): 906 s on 16 vCPUs (AMD EPYC)."]}